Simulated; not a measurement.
{"formula": "K2PS5", "space_group": "P-1", "property": "relaxed structure and formation energy", "method": {"name": "r²SCAN+rVV10", "program": "dft"}, "notes": ["A learned potential took the relaxation's first steps, and DFT finished it. No distortion of lower symmetry was looked for, except any that an order of spins or orbitals brings, so the crystal may be unstable against one.", "The hull is built from a list of measured and predicted phases of these elements, in the same method. Most of those were relaxed by a learned potential and then loosely by DFT, which in a few left the potential's cell as it was.", "A label such as K1 counts that element's sites, in the structure's order.", "The formation energy is relative to bcc K, black P (measured enthalpies usually start from red P or else from white P, which lies higher) and orthorhombic S₈.", "Our list of phases has no other structure of this formula, so none was compared.", "The gap in r²SCAN+rVV10 is typically 20 to 30% too narrow, by our tests."], "structure": {"cell": {"a": 6.747, "b": 6.804, "c": 9.197, "alpha": 88.17, "beta": 87.66, "gamma": 84.27}, "sites": [["K", "2i", 0.2034, 0.361, 0.3719], ["K", "2i", 0.2361, 0.7808, 0.9798], ["P", "2i", 0.2325, 0.3011, 0.7887], ["S", "2i", 0.0016, 0.1851, 0.7059], ["S", "2i", 0.2408, 0.2896, 0.0085], ["S", "2i", 0.2946, 0.5523, 0.6851], ["S", "2i", 0.4067, 0.905, 0.4475], ["S", "2i", 0.4919, 0.0839, 0.7618]], "relaxed_in": "r²SCAN+rVV10", "before_relaxation": {"source": "a guess, made by putting other elements into another crystal's structure, and relaxing or resizing it with learned potentials", "space_group": "P-1", "cell": {"a": 6.821, "b": 6.968, "c": 9.316, "alpha": 87.63, "beta": 87.1, "gamma": 83.86}, "sites": [["K", "2i", 0.1995, 0.3568, 0.3764], ["K", "2i", 0.242, 0.7768, 0.983], ["P", "2i", 0.2314, 0.3023, 0.7869], ["S", "2i", 0.0001, 0.1984, 0.7046], ["S", "2i", 0.2388, 0.2814, 0.004], ["S", "2i", 0.2958, 0.5505, 0.6881], ["S", "2i", 0.4126, 0.9031, 0.451], ["S", "2i", 0.4873, 0.0877, 0.7577]]}}, "values": {"formation_energy_eV_per_atom": -0.855, "energy_above_hull_meV_per_atom": 0, "cohesive_energy_eV_per_atom": 3.45, "band_gap_eV": 2.32, "gap_is_direct": true, "least_direct_gap_eV": 2.32, "density_g_per_cm3": 2.13, "volume_Å3_per_atom": 26.22, "magnetic_order": "none", "dimensions_of_bonding": 3, "is_polar": false, "nearest_neighbours_Å": {"P–S": 2.0, "S–S": 2.02, "K–S": 3.16}, "neighbours": {"K1": "9 S at 3.30 to 3.70 Å [2 more S at 4.16 to 4.18 Å]", "K2": "9 S at 3.16 to 3.93 Å [1 more S at 4.62 Å]", "P": "4 S (2 at 2.00, 1 at 2.02 and 1 at 2.19 Å)", "S1 and S3": "1 P at 2.00 Å and 4 K at 3.16 to 3.93 Å", "S2": "1 P at 2.02 Å and 5 K at 3.30 to 3.52 Å", "S4": "2 S at 2.02 and 2.17 Å (103° apart) and 2 K at 3.33 and 3.49 Å", "S5": "1 S at 2.02 Å, 1 P at 2.19 Å (S–S–P 109°) and 3 K (1 at 3.27, 1 at 3.38 and 1 at 3.70 Å)"}, "shortest_distances_of_other_pairs_Å": {"K–P": 3.76, "K–K": 3.92}, "lowest_mixture_of_other_formulas": [{"formula": "K2PS4", "space_group": "P2_1/c", "share_of_atoms": 0.875, "formation_energy_eV_per_atom": -0.973, "structure_is_by_analogy": true}, {"formula": "S", "share_of_atoms": 0.125}], "energy_above_that_mixture_meV_per_atom": -3}, "notes_on_the_results": {"notes": ["The relaxed crystal is itself among the listed phases, one built by analogy with a form of Cs₂PSe₅.", "No moments survive from a start with parallel spins.", "The band gap is direct, at the zone-boundary point k = (0, 0, 0.5). Here k is in the reciprocal axes of the conventional cell."], "on_the_method": {"known_error": "On compounds with a large volume per atom in our tests, it missed measured formation enthalpies by 0.06 eV per atom and volumes by 1.7% on average. Its competing phases and elements may have used any of our builds. Put on one zero, their energies agreed within 0.13 meV per atom in nine of ten, but about one magnetic run in fifty ended in another state."}}, "run_times": {"relaxation_and_ground_state": ["The learned potential PET-MAD, first guess at the structure, which DFT may not use (16 atoms): 12 s on 4 vCPUs (AMD EPYC).", "r²SCAN+rVV10 single point, 2 runs (16 atoms): 6 s (96 k-points) and 17 s (24 k-points, spin-polarised) on 16 vCPUs.", "r²SCAN+rVV10 relaxation (16 atoms, 24 k-points, 9 steps): 20 s on 16 vCPUs (Intel Xeon).", "r²SCAN+rVV10 single point with band energies, 2 runs (16 atoms, 24 k-points): 5 s (bands at 7 k-points) and 29 s (bands at 113 k-points) on 16 vCPUs (Intel Xeon).", "Together these used 21 vCPU-minutes."]}}